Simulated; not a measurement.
{"formula": "La5SbS4", "space_group": "I4/mmm", "property": "orbital make-up of the electronic states", "method": {"name": "r²SCAN+rVV10, with Löwdin's projections of the states", "program": "our DFT code", "known_error": "In our tests on 61 crystals, our DFT code and VASP agreed within 0.05 eV on a centre and 1 point on a share nine times in ten, but another choice of orbitals often changes a share by 10 to 60% of itself, and typically moves a centre by 0.1 eV, or by 0.3 for an early metal's d and 0.7 for a metal's p."}, "notes": ["Our DFT code projects the states on free atoms' orbitals, made orthogonal by Löwdin's method, and our own script averages over energy, so counts and shares are approximate.", "A shell's centre is the mean energy of the middle 80% of its filled states, over all its element's atoms, and its marks are the means around their 10% and 90% points. Its count includes its share of the bonds, so a formally empty shell has one too.", "Energies are from the Fermi level, and states are counted down to −12 eV, or −17 for La 5d, Sb 5s, Sb 5p and S 3p. A shell may have gaps between its marks, so its centre is a mean and needn't be a level. Weight in a distant band can pull a mark far out, and the centre too.", "Densities of states are of both spins, and are converged to about 5%, except beside narrow peaks and in dips. Those at the Fermi level are averaged over about 0.1 eV, so beside a steep edge they take in its tail.", "The rest of the states lies in shells that aren't named, such as most elements' outer s, or in no orbital, as between the atoms. Most metals' empty p shells aren't projected on, so their neighbours' counts and shares take in part of that weight.", "The d shell of La is wide enough to take in part of the neighbours' states, so its weight in the filled states and at the Fermi level can be too high.", "The f shell of La is empty in the free atom, so its count is mixed in from other states, and its weight in the filled states and at the Fermi level depends much on the projection.", "These states are calculated without spin–orbit coupling, which would split Sb 5p."], "values": {"filled_shells": {"La 5d": {"electrons_per_atom": 2.1, "centre_eV": null, "lower_mark_eV": null, "upper_mark_eV": -0.3}, "La 4f": {"electrons_per_atom": 0.2, "centre_eV": -2.27, "lower_mark_eV": -4.8, "upper_mark_eV": -0.1}, "Sb 5s": {"electrons_per_atom": 1.4, "centre_eV": -9.28, "lower_mark_eV": -9.8, "upper_mark_eV": -8.4}, "Sb 5p": {"electrons_per_atom": 3.5, "centre_eV": -2.52, "lower_mark_eV": -3.6, "upper_mark_eV": -1.6}, "S 3p": {"electrons_per_atom": 4.5, "centre_eV": -4.54, "lower_mark_eV": -5.3, "upper_mark_eV": -4.0}}, "states_at_the_fermi_level_per_eV_per_atom": 0.47, "mean_states_per_eV_per_atom_in_ranges_from_the_fermi_level": {"−1.5 to 0 eV": 0.27, "−0.3 to 0 eV": 0.44, "0 to 0.3 eV": 0.57, "0 to 1.5 eV": 1.08}, "shares_at_the_fermi_level_percent": {"La 5d": 70, "La 4f": 17, "S 3p": 5, "Sb 5p": 2, "the rest": 5}, "states_at_the_fermi_level_per_eV_per_atom_of_its_element": {"La 5d": 0.66, "La 4f": 0.16, "Sb 5s": 0.002, "Sb 5p": 0.085, "S 3p": 0.059}}, "structure": {"cell": {"a": 4.265, "c": 30.014}, "sites": [["La", "2a", 0, 0, 0], ["La", "4e", 0, 0, 0.2012], ["La", "4e", 0, 0, 0.3946], ["Sb", "2b", 0, 0, 0.5], ["S", "4e", 0, 0, 0.1024], ["S", "4e", 0, 0, 0.2981]], "relaxed_in": "r²SCAN+rVV10", "starting_structure": "a guess, made by putting other elements into a known structure and scaling its cell"}, "ground_state": {"method": "r²SCAN+rVV10", "program": "our DFT code", "energy_above_hull_meV_per_atom": 68, "magnetic_order": "none"}, "notes_on_the_results": {"notes": ["Part of La 5d lies far down, among the s bands, which pull its lower mark down to −9.1 eV, and can pull its centre too, which comes out at −3.25 eV, so neither is given as a value.", "Within 1.5 eV of the Fermi level the density of states, per eV and atom and averaged over about 0.1 eV, is highest (4.28) at the upper end of that range. Within 1.5 eV of the Fermi level it is lowest (0.10) at the lower end of that range."]}, "run_times": {"this_property": ["Our DFT code, r²SCAN+rVV10 single point with density of states (10 atoms, 9×9×9 k-mesh, 16×16×16 k-mesh for the density of states): 44 s on 16 vCPUs (AMD EPYC)."]}}